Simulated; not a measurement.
{"series": "Pairs of Al on a site of C with a defect between the sites in diamond, at the charge -1", "what_changes": "the partner", "about": "These values are gathered from the members' own records, and the series may have further members that aren't given here. A pair of members is compared in the methods that have both. The methods disagree on it if two put it in opposite orders, each by more than any stated margin, and it's otherwise too close to tell if one is within that margin. Signs are counted likewise. A percentage is null where the mean size is within the margin. Agreement between methods doesn't show that they're right.", "quantities": [{"quantity": "the relaxation volume with the Fermi level tied to the valence band's edge, in Å³", "methods_and_checks": ["Plane-wave PAW DFT, from supercells' stresses, with each method on its own lattice. Against measurements, and as a share of their mean size, HSE06 missed the volumes of 12 dopants in Si, Ge, GaAs and diamond by 20% on average, the pressure shifts of 16 levels in Si, Ge, GaAs and InP by 19%, and the traceless dipoles of 6 defects in Si and diamond by 26%, with every clear sign right. Most of those levels' shifts are largely the band's own. No other host was checked, and so no oxide or nitride."], "members": [{"member": "an interstitial C", "HSE06": 20.4, "DD-r²SCAN": 20.6, "r²SCAN": 20.9}, {"member": "an interstitial H", "note": "In the search this pair lay above its separated parts at every Fermi level, so it isn't bound, and would last only while they can't move.", "HSE06": 14.9, "DD-r²SCAN": 15.0, "r²SCAN": 15.3}], "agreement": {"margin": 0.7, "all methods": {"on_each_member's_sign": {"agree": 2, "disagree": 0}, "on_each_pair's_order": {"agree": 1, "disagree": 0}}, "DD-r²SCAN against HSE06": {"on_each_member's_sign": {"agree": 2, "disagree": 0}, "on_each_pair's_order": {"agree": 1, "disagree": 0}, "mean_difference": 0.15, "mean_absolute_difference_as_percent_of_the_mean_size": 0.8, "mean_absolute_difference_in_changes_between_members_as_percent_of_their_mean_size": 1.8}, "r²SCAN against HSE06": {"on_each_member's_sign": {"agree": 2, "disagree": 0}, "on_each_pair's_order": {"agree": 1, "disagree": 0}, "mean_difference": 0.45, "mean_absolute_difference_as_percent_of_the_mean_size": 2.5, "mean_absolute_difference_in_changes_between_members_as_percent_of_their_mean_size": 1.8}}}]}